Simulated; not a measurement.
{"material": "Fm-3m NaI(100) on P3₁21 GeO₂(10-11)", "family": "junctions of semiconductors and insulators", "design": {"substrate": "GeO2 P3_121", "film": "NaI", "fit": 1}, "method": "One abrupt interface between two stoichiometric slabs in vacuum, at 0 K, with the film strained to the substrate. Indices are on the axes of each space group's standard setting. Each crystal was relaxed beforehand in r²SCAN+rVV10 in VASP. The learned potential PET-MAD ranked its faces and endings, and with D3 chose the arrangement, and but for magnetic metals and some other magnets set the film's thinning and inner displacements and each slab's far face, which DFT holds as they are. r²SCAN+rVV10 in our DFT code (PAW, 480 eV, dipole correction) relaxed up to 6 Å on each side of the interface, and the same atoms of each slab alone, for up to three pairs of endings. The values are those of the pair with the highest work of separation less the cost of its two cuts, which is the potential's less what the bare slabs gain in DFT. That pair's bare substrate is then looked up in a table, made once beforehand, of the slabs that this library's calculations relaxed for the same cut of that face. The lowest in the same cell and on the same k-mesh is taken, unless one on another mesh, or in a smaller cell that tiles this one, is clearly lower. Any with more paired anions is passed over. The table's slab is run as it stands, in this cell and on this k-mesh, and here it's 0.23 J/m² lower than the search's own. So the work of separation, the substrate's bare levels and the dipole are that slab's. The bare film is the search's own, and may not be its lowest. The film is then joined to that slab again, as it is wherever under 0.5 J/m² of work is left. On that build the new cell ends within 0.05 J/m² of the first, so the first is reported, with none of its values from that build. The field that carries the joined cell's band edges to the interface is still fitted with the search's own slab. Band edges are those of the unstrained bulk crystals in HSE06, plus any spin–orbit shift, lined up by the atoms' potentials in each slab's middle, and followed to the interface along any field there. The spin–orbit shifts of GeO₂ and NaI are from r²SCAN in VASP. A bare slab's levels follow its field only until a band edge reaches the Fermi level, but the dipole follows it all the way, as the joined cell's levels do.", "check_against_measurements": {"summary": "The valence offsets were compared with published measurements on 103 pairs, whatever face was measured, and the conduction offsets on 40, many of them derived from measured gaps. They were 0.91 and 0.93 eV off (root mean square). Half of the valence offsets were within 0.38 eV, but 19 missed by over 1 eV, and the worst by 3.9 eV. Sorted afterwards, those with a face that is said to be made neutral by a partly filled plane, or with a warning of a field, did no better than predicting no change, and those with a gap of over 6 eV were about 1.2 eV off. The work and the dipole are unchecked. About a fifth of the library was added after this comparison: most of its magnets, ordered alloys and semimetals, every crystal of over 24 atoms, and those with Pr, Nd or a noble gas.", "properties": {"valence offset": {"bar": "missed, with a mean error in a change of 0.92 eV, against a bar of 0.35 and 1.76 for predicting no change", "least_change_taken_as_resolved": "0.95 eV"}, "conduction offset": {"bar": "missed, with a mean error in a change of 0.70 eV, against a bar of 0.35 and 1.42 for predicting no change", "least_change_taken_as_resolved": "0.95 eV"}}}, "known_limit": "Our DFT code often warns that a k-mesh, which is shifted off Γ, lacks the crystal's symmetry. For 107 bulk crystals with that warning, the HSE06 gaps were within 0.1 eV of VASP's. Its effect on the slabs is untested.", "warnings": ["Nothing tests how far the two crystals would react in time, or whether this interface could be grown. Other faces, endings or oxygen contents can give very different values."], "caution": "Some of these results are doubtful; see the notes after them.", "substrate": {"formula": "GeO2", "space_group": "P3_121", "lattice_lengths_A": [4.927, 4.927, 5.651], "face": "(10-11)", "cells_in_the_ending": 1, "outer_planes_before_relaxing": "O, GeO at 0.9 Å, GeO₂ at 1.3 Å, GeO at 1.8 Å", "on_the_relaxed_bare_face": "each element's outermost atom lies at a depth of 0.0 Å for O and 1.1 Å for Ge", "hse06_gap_eV": 5.43, "r2scan_rvv10_gap_without_spin_orbit_coupling_eV": 4.14, "spin_orbit_coupling_included": true, "bare_ionisation_energy_eV": 9.49, "bare_electron_affinity_eV": 4.06}, "film": {"formula": "NaI", "space_group": "Fm-3m", "lattice_lengths_A": [6.381, 6.381, 6.381], "face": "(100)", "cells_in_the_ending": 1, "outer_planes_before_relaxing": "NaI, NaI at 3.2 Å", "on_the_relaxed_bare_face": "each element's outermost atom lies at a depth of 0.0 Å for I and 0.2 Å for Na", "note": "The lattice lengths are the unstrained crystal's, and the bare levels the strained film's.", "hse06_gap_eV": 4.47, "r2scan_rvv10_gap_without_spin_orbit_coupling_eV": 4.49, "spin_orbit_coupling_included": true, "bare_ionisation_energy_eV": 6.13, "bare_electron_affinity_eV": 1.66}, "fit": "5 cells of NaI(100) on 3 of GeO₂(10-11), with [01-3] along [1-10-1], in 104.7 Å² and 222 atoms; the film is strained by +3.6% and −0.7% in the plane and −0.4% along its normal", "values": {"valence_offset_eV": 2.49, "conduction_offset_eV": 1.53, "work_of_separation_J_per_m2": 0.25, "shortest_distance_across_A": 2.13, "interface_dipole_eV": -0.92, "alignment": "staggered (type II), with the lower conduction edge in GeO₂ and the higher valence edge in NaI"}, "standard_errors": {"valence_offset_eV": 0.5, "conduction_offset_eV": 0.5, "work_of_separation_J_per_m2": 0.01, "shortest_distance_across_A": 0.16, "interface_dipole_eV": 0.5}, "definitions": {"valence_offset_eV": "The film's valence edge less the substrate's.", "conduction_offset_eV": "The film's conduction edge less the substrate's.", "work_of_separation_J_per_m2": "The energy to part the interface into two relaxed slabs, with the film still strained.", "shortest_distance_across_A": "The shortest distance between an atom of the substrate and one of the film.", "interface_dipole_eV": "How far joining raises the film's levels against the substrate's, from where a common vacuum level puts them.", "standard_errors": "Rough allowances for tied endings or joined cells, a field in a slab, charge in r²SCAN's bands or a semimetal's gap on the k-mesh. They aren't statistical, and leave out the method's own error."}, "search": ["the learned potential PET-MAD, with D3's dispersion, relaxed 32 placings, and has a work of separation of 0.46 J/m² for this one, against its own bare slabs", "GeO₂ ends, before relaxing and in one cell of its face, in O, GeO at 0.9 Å, GeO₂ at 1.3 Å, GeO at 1.8 Å", "NaI ends, before relaxing and in one cell of its face, in NaI, NaI at 3.2 Å"], "other_endings": [], "bonding": "shortest distance across 2.13 Å (Na–O, the film's atom first); contacts within 1.17 times their covalent radii and 0.7 Å of both atoms' shortest: Na–O 10.5 per nm² at 2.13–2.63 Å, I–Ge 2.9 per nm² at 2.53–2.58 Å", "structure": {"cell_A": [[-7.391, -7.081, 0.0], [7.391, -7.081, 0.0], [0.0, 0.0, 51.2]], "symbols": "O O Ge O Ge O Ge O O O O Ge O Ge O Ge O O O O Ge O Ge O Ge O O O O Ge O Ge O Ge O O O O Ge O Ge O Ge O O O O Ge O Ge O Ge O O O O Ge O Ge O Ge O O O O Ge O Ge O Ge O O O O Ge O Ge O Ge O O O O Ge O Ge O Ge O O O O Ge O Ge O Ge O O O O Ge O Ge O Ge O O O O Ge O Ge O Ge O O O O Ge O Ge O Ge O O O O Ge O Ge O Ge O O O O Ge O Ge O Ge O O O O Ge O Ge O Ge O O O O Ge O Ge O Ge O O Na I Na I Na I Na I Na I Na I Na I Na I Na I Na I Na I Na I Na I Na I Na I Na I Na I Na I Na I Na I Na I Na I Na I Na I Na I Na I Na I Na I Na I Na I", "substrate_atoms": 162, "positions_from_the_learned_potential_A": [[-0.94, -5.15, 6.56], [-2.91, -3.05, 7.26], [1.49, -7.1, 8.65], [-0.14, -1.3, 7.85], [-1.86, -4.42, 7.71], [4.75, -7.35, 8.4], [3.93, -8.9, 8.3], [1.93, -5.46, 8.71], [-1.06, -3.73, 9.19], [3.9, -9.37, 10.01], [6.73, -7.45, 10.61], [-1.31, -4.34, 10.78], [-0.46, -5.86, 11.08], [0.34, -1.8, 11.25], [-2.89, -4.62, 11.47], [1.15, -6.08, 11.67], [-0.74, -3.03, 11.82], [3.76, -8.38, 12.6], [1.3, -6.62, 13.31], [-0.74, -4.89, 14.1], [3.56, -8.86, 14.28], [-3.02, -3.31, 14.57], [0.26, -6.21, 14.66], [-0.56, -2.03, 14.76], [-1.36, -3.56, 15.05], [4.19, -7.54, 15.22], [1.3, -5.81, 16.01], [-1.17, -4.05, 16.72], [4.19, -9.4, 17.51], [1.1, -6.29, 17.68], [-0.56, -0.74, 17.97], [-2.2, -3.64, 18.07], [-0.56, -6.54, 18.16], [3.56, -8.07, 18.45], [1.73, -4.97, 18.63], [-1.17, -3.23, 19.41], [3.76, -8.56, 20.12], [1.68, -6.8, 20.96], [-1.35, -3.69, 21.09], [-0.54, -5.19, 21.47], [0.29, -1.06, 21.48], [-3.01, -3.95, 21.57], [1.11, -5.48, 21.95], [-0.72, -2.37, 22.05], [3.7, -7.64, 22.79], [1.28, -5.96, 23.62], [-0.64, -4.23, 24.67], [3.72, -8.15, 24.43], [4.61, -9.65, 24.55], [0.48, -5.53, 25.13], [-0.23, -1.36, 25.13], [-1.25, -2.78, 25.33], [-0.59, -6.94, 25.47], [1.48, -5.19, 26.44], [3.99, -5.15, 6.56], [2.02, -3.05, 7.26], [6.42, -7.1, 8.65], [-2.61, -8.38, 7.85], [3.07, -4.42, 7.71], [-5.11, -7.35, 8.4], [1.46, -1.82, 8.3], [-0.54, -12.54, 8.71], [3.87, -3.73, 9.19], [1.43, -2.28, 10.01], [-3.12, -7.45, 10.61], [3.62, -4.34, 10.78], [4.47, -5.86, 11.08], [-2.12, -8.88, 11.25], [2.04, -4.62, 11.47], [6.08, -6.08, 11.67], [-3.2, -10.11, 11.82], [1.3, -1.3, 12.6], [6.22, -6.62, 13.31], [4.19, -4.89, 14.1], [1.1, -1.78, 14.28], [1.91, -3.31, 14.57], [5.19, -6.21, 14.66], [-3.02, -9.11, 14.76], [3.56, -3.56, 15.05], [-5.66, -7.54, 15.22], [-1.17, -12.89, 16.01], [3.76, -4.05, 16.72], [1.73, -2.31, 17.51], [6.03, -6.29, 17.68], [-3.02, -7.82, 17.97], [2.73, -3.64, 18.07], [4.37, -6.54, 18.16], [-6.29, -8.07, 18.45], [-0.74, -12.05, 18.63], [-3.63, -10.32, 19.41], [1.3, -1.47, 20.12], [6.73, -6.81, 20.87], [3.59, -3.72, 21.09], [4.41, -5.24, 21.34], [-2.21, -8.14, 21.46], [1.95, -3.97, 21.63], [-1.34, -12.59, 21.83], [-3.17, -9.48, 22.04], [-5.98, -7.81, 22.78], [6.23, -6.14, 23.44], [4.38, -4.32, 24.36], [-6.01, -8.22, 24.46], [2.17, -2.65, 24.86], [5.52, -5.58, 24.95], [-2.74, -8.55, 25.1], [-3.58, -10.09, 25.33], [4.39, -6.91, 25.46], [-0.82, -12.23, 26.17], [1.52, -12.23, 6.56], [-0.45, -10.13, 7.26], [-3.44, -7.1, 8.65], [2.32, -8.38, 7.85], [0.6, -11.5, 7.71], [-0.18, -7.35, 8.4], [-1.0, -8.9, 8.3], [-3.0, -5.46, 8.71], [1.4, -10.81, 9.19], [-1.03, -9.37, 10.01], [1.8, -7.45, 10.61], [1.16, -11.42, 10.78], [-5.39, -5.86, 11.08], [2.81, -8.88, 11.25], [-0.42, -11.7, 11.47], [-3.77, -6.08, 11.67], [1.73, -10.11, 11.82], [-1.17, -8.38, 12.6], [-3.63, -6.62, 13.31], [1.73, -11.97, 14.1], [-1.36, -8.86, 14.28], [-0.56, -10.39, 14.57], [-4.66, -6.21, 14.66], [1.91, -9.11, 14.76], [1.1, -10.64, 15.05], [-0.74, -7.54, 15.22], [-3.63, -5.81, 16.01], [1.3, -11.13, 16.72], [-0.74, -9.4, 17.51], [-3.83, -6.29, 17.68], [1.91, -7.82, 17.97], [0.26, -10.72, 18.07], [-5.49, -6.54, 18.16], [-1.36, -8.07, 18.45], [-3.2, -4.97, 18.63], [1.3, -10.32, 19.41], [-1.17, -8.56, 20.12], [-3.2, -6.8, 20.95], [1.12, -10.8, 21.09], [1.94, -12.3, 21.46], [2.7, -8.13, 21.44], [-0.53, -11.06, 21.59], [-3.79, -5.47, 21.92], [1.74, -9.47, 22.04], [-1.13, -7.72, 22.76], [-3.53, -5.96, 23.57], [1.97, -11.29, 24.56], [-1.14, -8.21, 24.42], [-0.27, -9.7, 24.64], [-4.33, -5.52, 25.07], [2.18, -8.47, 25.24], [1.26, -9.98, 25.4], [-5.42, -6.91, 25.43], [-3.37, -5.24, 26.42], [3.65, -4.47, 44.48], [2.18, -7.3, 44.64], [2.17, -7.3, 41.45], [3.66, -4.47, 41.39], [3.66, -4.47, 38.25], [2.18, -7.31, 38.25], [2.18, -7.31, 35.07], [3.66, -4.47, 35.07], [3.69, -4.49, 32.01], [2.34, -7.31, 31.85], [2.61, -6.95, 27.12], [-3.17, -10.67, 27.78], [0.7, -10.13, 44.48], [-0.78, -12.97, 44.64], [-0.79, -12.96, 41.45], [0.7, -10.14, 41.39], [0.7, -10.14, 38.25], [-0.77, -12.97, 38.25], [-0.77, -12.97, 35.07], [0.7, -10.14, 35.07], [0.63, -10.03, 31.96], [-0.8, -12.89, 31.73], [0.25, -13.83, 27.07], [1.15, -10.16, 27.93], [-5.21, -7.3, 44.48], [0.7, -3.05, 44.64], [0.69, -3.05, 41.45], [-5.21, -7.3, 41.39], [-5.21, -7.31, 38.25], [0.7, -3.06, 38.25], [0.7, -3.06, 35.07], [-5.21, -7.31, 35.07], [-5.23, -7.32, 31.92], [0.68, -3.12, 31.83], [1.14, -3.97, 28.32], [-5.1, -7.53, 28.97], [-0.78, -5.89, 44.48], [-2.26, -8.72, 44.64], [-2.27, -8.71, 41.45], [-0.78, -5.89, 41.39], [-0.77, -5.89, 38.25], [-2.25, -8.72, 38.25], [-2.25, -8.72, 35.07], [-0.77, -5.89, 35.07], [-0.8, -5.97, 31.98], [-2.29, -8.8, 32.0], [-2.49, -7.23, 27.02], [-0.6, -6.33, 29.08], [5.13, -8.72, 44.48], [-3.74, -4.47, 44.64], [-3.74, -4.46, 41.45], [5.14, -8.72, 41.39], [5.14, -8.72, 38.25], [-3.73, -4.47, 38.25], [-3.73, -4.47, 35.07], [5.14, -8.72, 35.07], [5.22, -8.64, 31.99], [-3.76, -4.33, 31.77], [-3.55, -4.92, 28.62], [-1.64, -2.47, 27.87]], "relaxed_positions_A": [[-0.94, -5.15, 6.56], [-2.91, -3.05, 7.26], [1.49, -7.1, 8.65], [-0.14, -1.3, 7.85], [-1.86, -4.42, 7.71], [4.75, -7.35, 8.4], [3.93, -8.9, 8.3], [1.93, -5.46, 8.71], [-1.06, -3.73, 9.19], [3.9, -9.37, 10.01], [6.73, -7.45, 10.61], [-1.31, -4.34, 10.78], [-0.46, -5.86, 11.08], [0.34, -1.8, 11.25], [-2.89, -4.62, 11.47], [1.15, -6.08, 11.67], [-0.74, -3.03, 11.82], [3.76, -8.38, 12.6], [1.3, -6.62, 13.31], [-0.74, -4.89, 14.1], [3.56, -8.86, 14.28], [-3.02, -3.31, 14.57], [0.26, -6.21, 14.66], [-0.56, -2.03, 14.76], [-1.36, -3.56, 15.05], [4.19, -7.54, 15.22], [1.3, -5.81, 16.01], [-1.17, -4.05, 16.72], [4.19, -9.4, 17.51], [1.1, -6.29, 17.68], [-0.56, -0.74, 17.97], [-2.2, -3.64, 18.07], [-0.56, -6.54, 18.16], [3.56, -8.07, 18.45], [1.73, -4.97, 18.63], [-1.17, -3.23, 19.41], [3.76, -8.56, 20.12], [1.68, -6.8, 20.94], [-1.36, -3.69, 21.1], [-0.55, -5.19, 21.45], [0.29, -1.05, 21.48], [-3.02, -3.95, 21.56], [1.1, -5.48, 21.95], [-0.73, -2.36, 22.05], [3.71, -7.64, 22.77], [1.28, -5.97, 23.61], [-0.64, -4.23, 24.64], [3.71, -8.15, 24.43], [4.61, -9.65, 24.53], [0.48, -5.53, 25.12], [-0.24, -1.36, 25.11], [-1.25, -2.78, 25.32], [-0.59, -6.94, 25.47], [1.49, -5.16, 26.41], [3.99, -5.15, 6.56], [2.02, -3.05, 7.26], [6.42, -7.1, 8.65], [-2.61, -8.38, 7.85], [3.07, -4.42, 7.71], [-5.11, -7.35, 8.4], [1.46, -1.82, 8.3], [-0.54, -12.54, 8.71], [3.87, -3.73, 9.19], [1.43, -2.28, 10.01], [-3.12, -7.45, 10.61], [3.62, -4.34, 10.78], [4.47, -5.86, 11.08], [-2.12, -8.88, 11.25], [2.04, -4.62, 11.47], [6.08, -6.08, 11.67], [-3.2, -10.11, 11.82], [1.3, -1.3, 12.6], [6.22, -6.62, 13.31], [4.19, -4.89, 14.1], [1.1, -1.78, 14.28], [1.91, -3.31, 14.57], [5.19, -6.21, 14.66], [-3.02, -9.11, 14.76], [3.56, -3.56, 15.05], [-5.66, -7.54, 15.22], [-1.17, -12.89, 16.01], [3.76, -4.05, 16.72], [1.73, -2.31, 17.51], [6.03, -6.29, 17.68], [-3.02, -7.82, 17.97], [2.73, -3.64, 18.07], [4.37, -6.54, 18.16], [-6.29, -8.07, 18.45], [-0.74, -12.05, 18.63], [-3.63, -10.32, 19.41], [1.3, -1.47, 20.12], [6.72, -6.81, 20.86], [3.58, -3.72, 21.09], [4.4, -5.25, 21.32], [-2.21, -8.14, 21.46], [1.94, -3.97, 21.62], [-1.34, -12.6, 21.82], [-3.18, -9.48, 22.03], [-5.97, -7.8, 22.76], [6.23, -6.16, 23.42], [4.39, -4.32, 24.32], [-6.01, -8.21, 24.45], [2.16, -2.66, 24.83], [5.51, -5.58, 24.93], [-2.75, -8.55, 25.08], [-3.59, -10.1, 25.29], [4.38, -6.9, 25.45], [-0.8, -12.23, 26.12], [1.52, -12.23, 6.56], [-0.45, -10.13, 7.26], [-3.44, -7.1, 8.65], [2.32, -8.38, 7.85], [0.6, -11.5, 7.71], [-0.18, -7.35, 8.4], [-1.0, -8.9, 8.3], [-3.0, -5.46, 8.71], [1.4, -10.81, 9.19], [-1.03, -9.37, 10.01], [1.8, -7.45, 10.61], [1.16, -11.42, 10.78], [-5.39, -5.86, 11.08], [2.81, -8.88, 11.25], [-0.42, -11.7, 11.47], [-3.77, -6.08, 11.67], [1.73, -10.11, 11.82], [-1.17, -8.38, 12.6], [-3.63, -6.62, 13.31], [1.73, -11.97, 14.1], [-1.36, -8.86, 14.28], [-0.56, -10.39, 14.57], [-4.66, -6.21, 14.66], [1.91, -9.11, 14.76], [1.1, -10.64, 15.05], [-0.74, -7.54, 15.22], [-3.63, -5.81, 16.01], [1.3, -11.13, 16.72], [-0.74, -9.4, 17.51], [-3.83, -6.29, 17.68], [1.91, -7.82, 17.97], [0.26, -10.72, 18.07], [-5.49, -6.54, 18.16], [-1.36, -8.07, 18.45], [-3.2, -4.97, 18.63], [1.3, -10.32, 19.41], [-1.17, -8.56, 20.12], [-3.2, -6.8, 20.93], [1.12, -10.8, 21.09], [1.93, -12.31, 21.44], [2.7, -8.13, 21.44], [-0.54, -11.06, 21.58], [-3.79, -5.48, 21.91], [1.74, -9.46, 22.03], [-1.12, -7.72, 22.75], [-3.53, -5.98, 23.56], [1.97, -11.3, 24.52], [-1.14, -8.2, 24.41], [-0.28, -9.7, 24.62], [-4.34, -5.51, 25.06], [2.17, -8.47, 25.22], [1.25, -9.99, 25.38], [-5.42, -6.9, 25.42], [-3.36, -5.23, 26.4], [3.68, -4.5, 44.52], [2.2, -7.33, 44.69], [2.19, -7.32, 41.5], [3.68, -4.5, 41.44], [3.69, -4.5, 38.29], [2.21, -7.33, 38.29], [2.21, -7.33, 35.12], [3.69, -4.5, 35.12], [3.7, -4.5, 32.06], [2.35, -7.34, 31.84], [2.57, -6.96, 27.13], [-3.17, -10.64, 27.75], [0.72, -10.16, 44.52], [-0.75, -12.99, 44.69], [-0.76, -12.99, 41.5], [0.73, -10.16, 41.44], [0.73, -10.17, 38.29], [-0.75, -13.0, 38.29], [-0.75, -13.0, 35.12], [0.73, -10.17, 35.12], [0.65, -10.07, 32.0], [-0.76, -12.95, 31.81], [0.24, -13.83, 27.07], [1.16, -10.13, 27.91], [-5.19, -7.33, 44.52], [0.72, -3.08, 44.69], [0.72, -3.08, 41.5], [-5.19, -7.33, 41.44], [-5.18, -7.33, 38.29], [0.73, -3.08, 38.29], [0.73, -3.08, 35.12], [-5.18, -7.33, 35.12], [-5.21, -7.33, 31.98], [0.7, -3.14, 31.82], [1.14, -3.94, 28.32], [-5.1, -7.52, 28.98], [-0.75, -5.91, 44.52], [-2.23, -8.75, 44.69], [-2.24, -8.74, 41.5], [-0.75, -5.91, 41.44], [-0.75, -5.92, 38.29], [-2.23, -8.75, 38.29], [-2.23, -8.75, 35.12], [-0.75, -5.92, 35.12], [-0.79, -5.97, 32.01], [-2.27, -8.82, 31.99], [-2.5, -7.23, 27.02], [-0.57, -6.33, 29.07], [5.16, -8.74, 44.52], [-3.71, -4.5, 44.69], [-3.72, -4.49, 41.5], [5.16, -8.75, 41.44], [5.16, -8.75, 38.29], [-3.7, -4.5, 38.29], [-3.7, -4.5, 35.12], [5.16, -8.75, 35.12], [5.23, -8.68, 32.04], [-3.75, -4.36, 31.77], [-3.54, -4.9, 28.62], [-1.63, -2.44, 27.84]], "largest_force_eV_per_A": 0.077}, "notes_on_the_results": {"warnings": ["Alone, the slab of GeO₂ has states deep in its gap, as a face that isn't fully reconstructed does. Its bare levels, the dipole and the work may therefore be far from a real surface's, and so may the line-up where the crystals hardly bond.", "The joined cell has rearranged, moving an atom of Na in NaI by 2.3 Å, and another search could end elsewhere.", "Alone, the slab of GeO₂ has rearranged, moving an atom of O by 2.0 Å. Its bare levels are that slab's, and the work is measured against it.", "The two joined cells are within 0.1 J/m² of each other, so either may form. The standard errors allow half of the differences between their values.", "The comparison with measurements had each search's own bare slabs and joined cell, so it doesn't test a work that is found this way."]}, "run_times": ["structure search with the learned potential PET-MAD and D3 (222 atoms): 839 s on 16 vCPUs (AMD EPYC).", "r²SCAN+rVV10 potentials and edges of a bulk crystal in our DFT code, 2 runs (2 to 9 atoms): 4 to 7 s each on 16 vCPUs (AMD EPYC, Intel Xeon).", "HSE06 band edges of a bulk crystal in our DFT code, 2 runs (2 to 9 atoms): 5 to 9 s each on 16 vCPUs (AMD EPYC).", "r²SCAN+rVV10 relaxation of a slab in our DFT code, 3 runs (60 to 222 atoms): 43 to 540 s each on 16 vCPUs (AMD EPYC, Intel Xeon).", "r²SCAN+rVV10 single point of a slab in our DFT code, 3 runs (60 to 222 atoms): 23 to 185 s each on 16 vCPUs (AMD EPYC, Intel Xeon).", "r²SCAN+rVV10 single point of the table's slab in our DFT code (162 atoms): 46 s on 16 vCPUs (Intel Xeon).", "r²SCAN+rVV10 single point of a slab in our DFT code, 3 runs (162 to 222 atoms): 42 to 303 s each on 16 vCPUs (Intel Xeon).", "r²SCAN+rVV10 single point of a slab in our DFT code (60 atoms): 41 s on 8 vCPUs (Intel Xeon).", "potentials and band edges of a bulk crystal in our DFT code, in r²SCAN+rVV10, 2 runs (2 to 9 atoms): 4 to 9 s each on 16 vCPUs (AMD EPYC, Intel Xeon).", "search of a film's placings with the learned potential PET-MAD and D3 (222 atoms): 147 s on 16 vCPUs (Intel Xeon).", "r²SCAN+rVV10 relaxation of a slab in our DFT code (222 atoms): 694 s on 32 vCPUs (Intel Xeon).", "HSE06 band edges of GeO₂, at listed points and over the zone, in our DFT code (9 atoms): 12 s on 16 vCPUs (Intel Xeon).", "HSE06 band edges of NaI, at listed points and over the zone, in our DFT code (2 atoms): 7 s on 16 vCPUs (AMD EPYC)."]}